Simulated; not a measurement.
{"material": "P6₃/mmc InSe(0001) on Ia-3 Y₂O₃(110)", "family": "junctions of semiconductors and insulators", "design": {"substrate": "Y2O3", "film": "InSe", "fit": 1}, "method": "One abrupt interface between two stoichiometric slabs in vacuum, at 0 K, with the film strained to the substrate. Indices are on the axes of each space group's standard setting. Each crystal was relaxed beforehand in r²SCAN+rVV10 in VASP. The learned potential PET-MAD ranked its faces and endings, and with D3 chose the arrangement, and but for magnetic metals and some other magnets set the film's thinning and inner displacements and each slab's far face, which DFT holds as they are. r²SCAN+rVV10 in our DFT code (PAW, 480 eV, dipole correction) relaxed up to 6 Å on each side of the interface, and the same atoms of each slab alone, for up to three pairs of endings. The values are those of the pair with the highest work of separation less the cost of its two cuts, which is the potential's less what the bare slabs gain in DFT. Band edges are those of the unstrained bulk crystals in HSE06, plus any spin–orbit shift from r²SCAN in VASP, lined up by the atoms' potentials in each slab's middle, and followed to the interface along any field there.", "check_against_measurements": {"summary": "The valence offsets were compared with published measurements on 103 pairs, whatever face was measured, and the conduction offsets on 40, many of them derived from measured gaps. They were 0.91 and 0.93 eV off (root mean square). Half of the valence offsets were within 0.38 eV, but 19 missed by over 1 eV, and the worst by 3.9 eV. Sorted afterwards, those with a face that is said to be made neutral by a partly filled plane, or with a warning of a field, did no better than predicting no change, and those with a gap of over 6 eV were about 1.2 eV off. The work and the dipole are unchecked. About a fifth of the library was added after this comparison: most of its magnets, ordered alloys and semimetals, every crystal of over 24 atoms, and those with Pr, Nd or a noble gas.", "properties": {"valence offset": {"bar": "missed, with a mean error in a change of 0.92 eV, against a bar of 0.35 and 1.76 for predicting no change", "least_change_taken_as_resolved": "0.95 eV"}, "conduction offset": {"bar": "missed, with a mean error in a change of 0.70 eV, against a bar of 0.35 and 1.42 for predicting no change", "least_change_taken_as_resolved": "0.95 eV"}}}, "warnings": ["Only those faces of Y₂O₃ that have small cells were tried, so it may have one of lower energy.", "Nothing tests how far the two crystals would react in time, or whether this interface could be grown. Other faces, endings or oxygen contents can give very different values."], "substrate": {"formula": "Y2O3", "space_group": "Ia-3", "lattice_lengths_A": [10.585, 10.585, 10.585], "face": "(110)", "cells_in_the_ending": 1, "outer_planes_before_relaxing": "YO₃, Y₃O₂ at 0.4 Å, O at 0.6 Å, Y₃O₃ at 2.1 Å", "on_the_relaxed_bare_face": "each element's outermost atom lies at a depth of 0.0 Å for O and 0.2 Å for Y", "hse06_gap_eV": 5.68, "r2scan_rvv10_gap_without_spin_orbit_coupling_eV": 4.61, "spin_orbit_coupling_included": true, "bare_ionisation_energy_eV": 6.1, "bare_electron_affinity_eV": 0.42}, "film": {"formula": "InSe", "space_group": "P6_3/mmc", "lattice_lengths_A": [4.026, 4.026, 16.911], "face": "(0001)", "cells_in_the_ending": 1, "outer_planes_before_relaxing": "Se, In at 1.3 Å", "on_the_relaxed_bare_face": "each element's outermost atom lies at a depth of 0.0 Å for Se and 1.2 Å for In", "note": "The lattice lengths are the unstrained crystal's, and the bare levels the strained film's.", "hse06_gap_eV": 1.12, "r2scan_rvv10_gap_without_spin_orbit_coupling_eV": 0.81, "spin_orbit_coupling_included": true, "bare_ionisation_energy_eV": 5.71, "bare_electron_affinity_eV": 4.59}, "fit": "11 cells of InSe(0001) on 2 of Y₂O₃(110), with [5-4-10] along [001], in 158.5 Å² and 332 atoms; the film is strained by +4.6% and −1.9% in the plane and −0.9% along its normal", "values": {"valence_offset_eV": 0.73, "conduction_offset_eV": -3.82, "work_of_separation_J_per_m2": 0.38, "shortest_distance_across_A": 2.97, "interface_dipole_eV": 0.35, "alignment": "straddling (type I), with the lower conduction edge in InSe and the higher valence edge in InSe"}, "standard_errors": {"work_of_separation_J_per_m2": 0.01, "valence_offset_eV": 0.11, "conduction_offset_eV": 0.11, "interface_dipole_eV": 0.02, "shortest_distance_across_A": 0.06}, "definitions": {"valence_offset_eV": "The film's valence edge less the substrate's.", "conduction_offset_eV": "The film's conduction edge less the substrate's.", "work_of_separation_J_per_m2": "The energy to part the interface into two relaxed slabs, with the film still strained.", "shortest_distance_across_A": "The shortest distance between an atom of the substrate and one of the film.", "interface_dipole_eV": "How far joining raises the film's levels against the substrate's, from where a common vacuum level puts them.", "standard_errors": "Rough allowances for tied endings, a field in a slab, charge in r²SCAN's bands or a semimetal's gap on the k-mesh. They aren't statistical, and leave out the method's own error."}, "search": ["the learned potential PET-MAD, with D3's dispersion, relaxed 64 placings of 2 pairs of endings, and has a work of separation of 0.52 J/m² for this one", "Y₂O₃ ends, before relaxing and in one cell of its face, in YO₃, Y₃O₂ at 0.4 Å, O at 0.6 Å, Y₃O₃ at 2.1 Å", "InSe ends, before relaxing and in one cell of its face, in Se, In at 1.3 Å"], "other_endings": ["in the same DFT with Y₂O₃ ending in Y₃O₃, YO₃ at 0.4 Å, YO₃ at 1.9 Å, Y₃O₂ at 2.2 Å, which ranks 0.01 J/m² behind: valence offset +0.52 eV, conduction offset −4.04 eV, dipole +0.30 eV and work of separation 0.37 J/m², with a bare ionisation energy of 5.92 eV for Y₂O₃ and Se–Y nearest across (its joined cell's furthest atom, of O, moved 0.28 Å)", "another pair of endings ties with the first, in this ranking or in the potential's alone, so its values could have come first"], "bonding": "shortest distance across 2.97 Å (Se–O, the film's atom first); contacts within 1.17 times their covalent radii and 0.7 Å of both atoms' shortest: Se–Y 5.7 per nm² at 3.03–3.57 Å", "structure": {"cell_A": [[6.111, 8.643, 0.0], [-12.223, 8.643, 0.0], [0.0, 0.0, 56.0]], "symbols": "Y O O O Y Y O O O Y O Y O O Y Y O O Y O Y O O O Y Y O O O Y O Y O O Y Y O O Y O Y O O O Y Y O O O Y O Y O O Y Y O O Y O Y O O O Y Y O O O Y O Y O O Y Y O O Y O Y O O O Y Y O O O Y O Y O O Y Y O O Y O Y O O O Y Y O O O Y O Y O O Y Y O O Y O Y O O O Y Y O O O Y O Y O O Y Y O O Y O Y O O O Y Y O O O Y O Y O O Y Y O O Y O Y O O O Y Y O O O Y O Y O O Y Y O O Y O Y O O O Y Y O O O Y O Y O O Y Y O O Y O Se In In Se Se In In Se Se In In Se Se In In Se Se In In Se Se In In Se Se In In Se Se In In Se Se In In Se Se In In Se Se In In Se Se In In Se Se In In Se Se In In Se Se In In Se Se In In Se Se In In Se Se In In Se Se In In Se Se In In Se Se In In Se Se In In Se Se In In Se Se In In Se Se In In Se Se In In Se Se In In Se Se In In Se Se In In Se Se In In Se Se In In Se Se In In Se Se In In Se", "substrate_atoms": 200, "positions_from_the_learned_potential_A": [[1.74, 5.12, 7.17], [5.42, 8.01, 7.13], [-7.07, 9.47, 7.12], [-8.3, 13.78, 7.21], [-7.84, 11.57, 7.37], [-1.75, 7.26, 7.38], [-5.73, 11.91, 7.52], [2.05, 3.07, 7.45], [-0.43, 5.52, 7.33], [-4.92, 9.83, 7.54], [-0.76, 8.55, 8.75], [4.39, 6.61, 8.75], [2.04, 6.4, 8.88], [-0.49, 2.27, 9.03], [-1.5, 4.28, 9.0], [-7.67, 8.62, 9.06], [-5.62, 14.97, 9.15], [-8.2, 10.82, 9.39], [-10.54, 10.66, 9.35], [-5.43, 8.74, 9.4], [-1.33, 7.4, 10.76], [-5.63, 11.89, 10.81], [-8.16, 14.25, 10.79], [-0.47, 5.26, 10.89], [1.73, 5.68, 10.99], [-4.4, 10.01, 10.97], [2.05, 3.47, 11.06], [0.84, 7.84, 11.14], [-11.37, 9.43, 11.15], [-7.83, 12.04, 11.21], [3.92, 8.64, 12.52], [-4.78, 13.1, 12.6], [-2.33, 6.71, 12.6], [-8.44, 10.48, 12.76], [-7.64, 15.12, 12.84], [1.53, 2.16, 12.84], [-0.73, 2.48, 12.92], [2.33, 6.25, 13.08], [1.73, 8.5, 13.09], [-6.97, 12.97, 13.16], [-4.38, 9.58, 14.47], [2.19, 3.52, 14.55], [-0.86, 5.12, 14.56], [-11.23, 9.5, 14.63], [-1.73, 7.28, 14.71], [-7.84, 11.6, 14.71], [0.47, 7.7, 14.8], [5.12, 7.38, 14.87], [-6.58, 9.72, 14.88], [1.33, 5.54, 14.96], [-6.84, 12.87, 16.27], [1.33, 2.3, 16.34], [-4.05, 10.76, 16.35], [2.58, 6.62, 16.5], [-7.64, 8.64, 16.59], [-1.53, 4.32, 16.59], [-8.69, 10.66, 16.67], [-2.06, 6.52, 16.82], [-7.44, 14.98, 16.83], [0.73, 4.41, 16.9], [-7.44, 11.74, 18.21], [0.47, 7.56, 18.29], [-11.23, 9.91, 18.3], [-6.58, 9.58, 18.37], [-4.38, 10.0, 18.46], [1.73, 5.68, 18.46], [5.12, 7.79, 18.54], [-5.25, 12.16, 18.61], [-8.31, 13.77, 18.62], [-1.73, 7.7, 18.7], [0.84, 4.33, 19.99], [-7.84, 8.8, 20.1], [-8.44, 11.04, 20.07], [-5.38, 14.8, 20.25], [-10.69, 10.8, 20.33], [4.59, 6.5, 20.34], [2.33, 6.81, 20.38], [-3.79, 10.57, 20.56], [-1.32, 4.18, 20.56], [-10.03, 8.64, 20.64], [1.74, 5.3, 21.98], [5.25, 7.83, 22.06], [-6.94, 9.5, 22.02], [-8.18, 13.85, 22.07], [-7.8, 11.66, 22.2], [-1.75, 7.27, 22.32], [-5.57, 12.04, 22.33], [2.08, 3.07, 22.32], [-0.48, 5.38, 22.4], [-4.7, 9.89, 22.58], [-0.73, 8.61, 23.72], [4.35, 6.67, 23.79], [2.09, 6.51, 23.73], [-0.35, 2.42, 23.96], [-4.52, 13.01, 23.95], [-7.61, 8.72, 23.97], [-5.77, 14.75, 24.04], [-8.21, 10.94, 24.2], [-10.4, 10.67, 24.18], [-5.44, 8.73, 24.33], [-1.32, 13.77, 7.17], [-3.74, 8.01, 7.13], [2.1, 9.47, 7.12], [-5.24, 5.14, 7.21], [1.32, 11.57, 7.37], [-4.81, 15.91, 7.38], [-2.68, 3.27, 7.52], [-1.01, 11.71, 7.45], [-3.49, 14.17, 7.33], [4.25, 9.83, 7.54], [-9.92, 8.55, 8.75], [-4.77, 6.61, 8.75], [-7.13, 6.4, 8.88], [-3.55, 10.91, 9.03], [-4.55, 12.93, 9.0], [1.5, 8.62, 9.06], [-2.56, 6.33, 9.15], [0.96, 10.82, 9.39], [-1.37, 10.66, 9.35], [3.74, 8.74, 9.4], [-4.38, 16.05, 10.76], [-2.57, 3.25, 10.81], [-5.1, 5.61, 10.79], [-3.53, 13.9, 10.89], [-7.44, 5.68, 10.99], [-1.35, 1.37, 10.97], [-1.0, 12.11, 11.06], [-8.33, 7.84, 11.14], [-2.21, 9.43, 11.15], [-4.77, 3.39, 11.21], [-5.25, 8.64, 12.52], [-1.73, 4.46, 12.6], [-5.38, 15.36, 12.6], [0.73, 10.48, 12.76], [-4.58, 6.48, 12.84], [-1.53, 10.8, 12.84], [-3.78, 11.13, 12.92], [-6.84, 6.25, 13.08], [-7.44, 8.5, 13.09], [-3.92, 4.33, 13.16], [-1.33, 0.94, 14.47], [-0.86, 12.16, 14.55], [-3.92, 13.77, 14.56], [-2.06, 9.5, 14.63], [-4.78, 15.92, 14.71], [1.33, 11.6, 14.71], [-8.69, 7.7, 14.8], [-4.05, 7.38, 14.87], [2.58, 9.72, 14.88], [-7.84, 5.54, 14.96], [-3.78, 4.23, 16.27], [-1.73, 10.94, 16.34], [-0.99, 2.12, 16.35], [-6.58, 6.62, 16.5], [1.53, 8.64, 16.59], [-4.58, 12.96, 16.59], [0.47, 10.66, 16.67], [-5.12, 15.17, 16.82], [-4.38, 6.34, 16.83], [-2.33, 13.05, 16.9], [-4.38, 3.1, 18.21], [-8.69, 7.56, 18.29], [-2.06, 9.91, 18.3], [2.58, 9.58, 18.37], [-1.33, 1.36, 18.46], [-7.44, 5.68, 18.46], [-4.05, 7.79, 18.54], [-2.19, 3.52, 18.61], [-5.25, 5.13, 18.62], [-4.78, 16.35, 18.7], [-2.21, 12.97, 19.99], [1.33, 8.79, 20.1], [0.73, 11.04, 20.07], [-2.33, 6.16, 20.25], [-1.53, 10.8, 20.33], [-4.58, 6.5, 20.34], [-6.83, 6.82, 20.38], [-0.73, 1.92, 20.56], [-4.38, 12.83, 20.55], [-0.87, 8.63, 20.66], [-7.42, 5.31, 21.96], [-3.93, 7.84, 22.08], [2.23, 9.48, 22.01], [-5.13, 5.2, 22.08], [1.37, 11.63, 22.21], [-4.8, 15.94, 22.31], [-2.53, 3.38, 22.32], [-0.96, 11.72, 22.31], [-3.53, 14.05, 22.37], [-1.65, 1.22, 22.57], [-9.91, 8.69, 23.67], [-4.86, 6.7, 23.8], [-7.13, 6.57, 23.69], [-3.37, 11.1, 23.96], [-1.5, 4.32, 23.96], [1.58, 8.66, 23.97], [-2.77, 6.06, 24.06], [0.97, 10.85, 24.21], [-1.22, 10.62, 24.14], [3.76, 8.7, 24.31], [-7.56, 13.62, 48.88], [-6.99, 11.31, 47.64], [-6.99, 11.31, 44.85], [-7.56, 13.62, 43.61], [-6.98, 11.33, 40.5], [-7.55, 13.64, 39.27], [-7.56, 13.64, 36.47], [-6.98, 11.33, 35.24], [-7.56, 13.62, 32.12], [-6.99, 11.33, 30.89], [-6.98, 11.3, 28.07], [-7.6, 13.61, 26.78], [-3.68, 14.4, 48.88], [-3.1, 12.09, 47.64], [-3.1, 12.1, 44.85], [-3.67, 14.4, 43.61], [-3.09, 12.12, 40.5], [-3.67, 14.42, 39.27], [-3.67, 14.43, 36.47], [-3.09, 12.12, 35.24], [-3.67, 14.4, 32.12], [-3.1, 12.1, 30.93], [-3.24, 12.07, 28.17], [-3.68, 14.34, 26.82], [-8.68, 9.69, 48.88], [-8.1, 7.38, 47.64], [-8.1, 7.38, 44.85], [-8.67, 9.69, 43.61], [-8.09, 7.4, 40.5], [-8.67, 9.71, 39.27], [-8.67, 9.71, 36.47], [-8.09, 7.4, 35.24], [-8.67, 9.69, 32.12], [-8.1, 7.37, 30.93], [-8.1, 7.25, 28.14], [-8.69, 9.59, 26.97], [-0.9, 11.26, 48.88], [-0.33, 8.95, 47.64], [-0.32, 8.95, 44.85], [-0.9, 11.26, 43.61], [-0.31, 8.97, 40.5], [-0.89, 11.28, 39.27], [-0.89, 11.28, 36.47], [-0.31, 8.98, 35.24], [-0.9, 11.26, 32.12], [-0.32, 8.96, 30.95], [-0.4, 8.87, 28.2], [-0.96, 11.25, 27.07], [-5.9, 6.54, 48.88], [-5.33, 4.24, 47.64], [-5.32, 4.24, 44.85], [-5.9, 6.55, 43.61], [-5.31, 4.26, 40.5], [-5.89, 6.57, 39.27], [-5.89, 6.57, 36.47], [-5.31, 4.26, 35.24], [-5.9, 6.54, 32.12], [-5.31, 4.24, 30.91], [-5.24, 4.22, 28.11], [-5.86, 6.49, 26.89], [-4.79, 10.47, 48.88], [-4.22, 8.16, 47.64], [-4.21, 8.17, 44.85], [-4.79, 10.48, 43.61], [-4.2, 8.19, 40.5], [-4.78, 10.49, 39.27], [-4.78, 10.5, 36.47], [-4.2, 8.19, 35.24], [-4.78, 10.47, 32.12], [-4.21, 8.18, 30.88], [-4.19, 8.2, 28.07], [-4.83, 10.48, 26.79], [1.88, 8.12, 48.88], [2.45, 5.81, 47.64], [2.46, 5.81, 44.85], [1.88, 8.12, 43.61], [2.46, 5.83, 40.5], [1.89, 8.14, 39.27], [1.89, 8.14, 36.47], [2.46, 5.83, 35.24], [1.88, 8.12, 32.12], [2.46, 5.81, 30.9], [2.45, 5.74, 28.09], [1.83, 8.11, 27.0], [-3.12, 3.4, 48.88], [3.56, 9.74, 47.64], [3.57, 9.74, 44.85], [-3.12, 3.4, 43.61], [3.57, 9.76, 40.5], [-3.11, 3.42, 39.27], [-3.11, 3.43, 36.47], [3.58, 9.76, 35.24], [-3.12, 3.4, 32.12], [3.57, 9.75, 30.86], [3.63, 9.75, 28.03], [-3.09, 3.4, 26.75], [-2.01, 7.33, 48.88], [-1.44, 5.02, 47.64], [-1.43, 5.02, 44.85], [-2.01, 7.33, 43.61], [-1.43, 5.04, 40.5], [-2.0, 7.35, 39.27], [-2.0, 7.35, 36.47], [-1.42, 5.05, 35.24], [-2.01, 7.33, 32.12], [-1.43, 5.03, 30.9], [-1.47, 5.05, 28.08], [-2.01, 7.35, 26.79], [-0.34, 0.26, 48.88], [-5.88, 15.24, 47.64], [-5.88, 15.24, 44.85], [-0.34, 0.26, 43.61], [-5.87, 15.26, 40.5], [-0.33, 0.28, 39.27], [-0.33, 0.28, 36.47], [-5.87, 15.26, 35.24], [-0.34, 0.26, 32.12], [-5.88, 15.24, 30.86], [-5.91, 15.25, 28.03], [-0.33, 0.24, 26.73], [0.77, 4.19, 48.88], [-10.88, 10.52, 47.64], [-10.88, 10.52, 44.85], [0.77, 4.19, 43.61], [-10.87, 10.54, 40.5], [0.78, 4.21, 39.27], [0.78, 4.21, 36.47], [-10.87, 10.55, 35.24], [0.77, 4.19, 32.12], [-10.88, 10.53, 30.93], [1.26, 1.79, 28.15], [0.77, 4.14, 26.81]], "relaxed_positions_A": [[1.74, 5.12, 7.17], [5.42, 8.01, 7.13], [-7.07, 9.47, 7.12], [-8.3, 13.78, 7.21], [-7.84, 11.57, 7.37], [-1.75, 7.26, 7.38], [-5.73, 11.91, 7.52], [2.05, 3.07, 7.45], [-0.43, 5.52, 7.33], [-4.92, 9.83, 7.54], [-0.76, 8.55, 8.75], [4.39, 6.61, 8.75], [2.04, 6.4, 8.88], [-0.49, 2.27, 9.03], [-1.5, 4.28, 9.0], [-7.67, 8.62, 9.06], [-5.62, 14.97, 9.15], [-8.2, 10.82, 9.39], [-10.54, 10.66, 9.35], [-5.43, 8.74, 9.4], [-1.33, 7.4, 10.76], [-5.63, 11.89, 10.81], [-8.16, 14.25, 10.79], [-0.47, 5.26, 10.89], [1.73, 5.68, 10.99], [-4.4, 10.01, 10.97], [2.05, 3.47, 11.06], [0.84, 7.84, 11.14], [-11.37, 9.43, 11.15], [-7.83, 12.04, 11.21], [3.92, 8.64, 12.52], [-4.78, 13.1, 12.6], [-2.33, 6.71, 12.6], [-8.44, 10.48, 12.76], [-7.64, 15.12, 12.84], [1.53, 2.16, 12.84], [-0.73, 2.48, 12.92], [2.33, 6.25, 13.08], [1.73, 8.5, 13.09], [-6.97, 12.97, 13.16], [-4.38, 9.58, 14.47], [2.19, 3.52, 14.55], [-0.86, 5.12, 14.56], [-11.23, 9.5, 14.63], [-1.73, 7.28, 14.71], [-7.84, 11.6, 14.71], [0.47, 7.7, 14.8], [5.12, 7.38, 14.87], [-6.58, 9.72, 14.88], [1.33, 5.54, 14.96], [-6.84, 12.87, 16.27], [1.33, 2.3, 16.34], [-4.05, 10.76, 16.35], [2.58, 6.62, 16.5], [-7.64, 8.64, 16.59], [-1.53, 4.32, 16.59], [-8.69, 10.66, 16.67], [-2.06, 6.52, 16.82], [-7.44, 14.98, 16.83], [0.73, 4.41, 16.9], [-7.44, 11.74, 18.21], [0.47, 7.56, 18.29], [-11.23, 9.91, 18.3], [-6.58, 9.58, 18.37], [-4.38, 10.0, 18.46], [1.73, 5.68, 18.46], [5.12, 7.79, 18.54], [-5.25, 12.16, 18.61], [-8.31, 13.77, 18.62], [-1.73, 7.7, 18.7], [0.84, 4.32, 20.0], [-7.84, 8.79, 20.08], [-8.44, 11.04, 20.08], [-5.38, 14.81, 20.27], [-10.7, 10.8, 20.31], [4.59, 6.5, 20.31], [2.33, 6.82, 20.39], [-3.78, 10.57, 20.58], [-1.32, 4.17, 20.54], [-10.03, 8.64, 20.65], [1.75, 5.3, 21.96], [5.24, 7.84, 22.07], [-6.93, 9.49, 22.02], [-8.18, 13.84, 22.06], [-7.81, 11.65, 22.19], [-1.75, 7.27, 22.29], [-5.58, 12.04, 22.33], [2.08, 3.07, 22.31], [-0.48, 5.39, 22.39], [-4.71, 9.9, 22.58], [-0.74, 8.6, 23.72], [4.35, 6.67, 23.76], [2.08, 6.5, 23.74], [-0.36, 2.43, 24.0], [-4.53, 13.02, 23.92], [-7.61, 8.71, 23.94], [-5.78, 14.75, 24.09], [-8.2, 10.93, 24.22], [-10.4, 10.68, 24.15], [-5.45, 8.74, 24.36], [-1.32, 13.77, 7.17], [-3.74, 8.01, 7.13], [2.1, 9.47, 7.12], [-5.24, 5.14, 7.21], [1.32, 11.57, 7.37], [-4.81, 15.91, 7.38], [-2.68, 3.27, 7.52], [-1.01, 11.71, 7.45], [-3.49, 14.17, 7.33], [4.25, 9.83, 7.54], [-9.92, 8.55, 8.75], [-4.77, 6.61, 8.75], [-7.13, 6.4, 8.88], [-3.55, 10.91, 9.03], [-4.55, 12.93, 9.0], [1.5, 8.62, 9.06], [-2.56, 6.33, 9.15], [0.96, 10.82, 9.39], [-1.37, 10.66, 9.35], [3.74, 8.74, 9.4], [-4.38, 16.05, 10.76], [-2.57, 3.25, 10.81], [-5.1, 5.61, 10.79], [-3.53, 13.9, 10.89], [-7.44, 5.68, 10.99], [-1.35, 1.37, 10.97], [-1.0, 12.11, 11.06], [-8.33, 7.84, 11.14], [-2.21, 9.43, 11.15], [-4.77, 3.39, 11.21], [-5.25, 8.64, 12.52], [-1.73, 4.46, 12.6], [-5.38, 15.36, 12.6], [0.73, 10.48, 12.76], [-4.58, 6.48, 12.84], [-1.53, 10.8, 12.84], [-3.78, 11.13, 12.92], [-6.84, 6.25, 13.08], [-7.44, 8.5, 13.09], [-3.92, 4.33, 13.16], [-1.33, 0.94, 14.47], [-0.86, 12.16, 14.55], [-3.92, 13.77, 14.56], [-2.06, 9.5, 14.63], [-4.78, 15.92, 14.71], [1.33, 11.6, 14.71], [-8.69, 7.7, 14.8], [-4.05, 7.38, 14.87], [2.58, 9.72, 14.88], [-7.84, 5.54, 14.96], [-3.78, 4.23, 16.27], [-1.73, 10.94, 16.34], [-0.99, 2.12, 16.35], [-6.58, 6.62, 16.5], [1.53, 8.64, 16.59], [-4.58, 12.96, 16.59], [0.47, 10.66, 16.67], [-5.12, 15.17, 16.82], [-4.38, 6.34, 16.83], [-2.33, 13.05, 16.9], [-4.38, 3.1, 18.21], [-8.69, 7.56, 18.29], [-2.06, 9.91, 18.3], [2.58, 9.58, 18.37], [-1.33, 1.36, 18.46], [-7.44, 5.68, 18.46], [-4.05, 7.79, 18.54], [-2.19, 3.52, 18.61], [-5.25, 5.13, 18.62], [-4.78, 16.35, 18.7], [-2.21, 12.97, 20.0], [1.33, 8.79, 20.08], [0.73, 11.04, 20.08], [-2.33, 6.16, 20.27], [-1.53, 10.8, 20.31], [-4.58, 6.5, 20.32], [-6.83, 6.82, 20.39], [-0.72, 1.92, 20.58], [-4.37, 12.83, 20.54], [-0.87, 8.64, 20.67], [-7.42, 5.3, 21.95], [-3.93, 7.85, 22.08], [2.24, 9.48, 22.01], [-5.13, 5.19, 22.08], [1.36, 11.63, 22.2], [-4.8, 15.94, 22.29], [-2.53, 3.39, 22.33], [-0.96, 11.71, 22.3], [-3.53, 14.05, 22.37], [-1.66, 1.23, 22.58], [-9.91, 8.69, 23.68], [-4.85, 6.7, 23.76], [-7.12, 6.57, 23.69], [-3.39, 11.1, 24.0], [-1.49, 4.33, 23.94], [1.57, 8.64, 23.93], [-2.78, 6.06, 24.09], [0.96, 10.84, 24.23], [-1.23, 10.61, 24.12], [3.74, 8.7, 24.34], [-7.58, 13.58, 48.85], [-7.01, 11.27, 47.61], [-7.01, 11.28, 44.82], [-7.58, 13.58, 43.58], [-7.0, 11.3, 40.47], [-7.57, 13.6, 39.24], [-7.58, 13.61, 36.44], [-7.0, 11.3, 35.21], [-7.58, 13.58, 32.09], [-7.01, 11.28, 30.84], [-6.98, 11.25, 28.03], [-7.62, 13.57, 26.79], [-3.7, 14.37, 48.85], [-3.12, 12.06, 47.61], [-3.12, 12.06, 44.82], [-3.69, 14.37, 43.58], [-3.11, 12.08, 40.47], [-3.69, 14.39, 39.24], [-3.69, 14.39, 36.44], [-3.11, 12.08, 35.21], [-3.69, 14.37, 32.09], [-3.13, 12.07, 30.89], [-3.28, 12.02, 28.14], [-3.7, 14.32, 26.84], [-8.7, 9.65, 48.85], [-8.12, 7.34, 47.61], [-8.12, 7.35, 44.82], [-8.69, 9.66, 43.58], [-8.11, 7.37, 40.47], [-8.69, 9.67, 39.24], [-8.69, 9.68, 36.44], [-8.11, 7.37, 35.21], [-8.69, 9.65, 32.09], [-8.12, 7.33, 30.89], [-8.12, 7.25, 28.12], [-8.73, 9.57, 26.97], [-0.92, 11.22, 48.85], [-0.35, 8.92, 47.61], [-0.34, 8.92, 44.82], [-0.92, 11.23, 43.58], [-0.33, 8.94, 40.47], [-0.91, 11.25, 39.24], [-0.91, 11.25, 36.44], [-0.33, 8.94, 35.21], [-0.92, 11.22, 32.09], [-0.34, 8.92, 30.91], [-0.43, 8.84, 28.17], [-0.97, 11.23, 27.07], [-5.92, 6.51, 48.85], [-5.35, 4.2, 47.61], [-5.34, 4.2, 44.82], [-5.92, 6.51, 43.58], [-5.33, 4.22, 40.47], [-5.91, 6.53, 39.24], [-5.91, 6.53, 36.44], [-5.33, 4.23, 35.21], [-5.92, 6.51, 32.09], [-5.33, 4.2, 30.87], [-5.28, 4.21, 28.09], [-5.9, 6.48, 26.86], [-4.81, 10.44, 48.85], [-4.24, 8.13, 47.61], [-4.23, 8.13, 44.82], [-4.81, 10.44, 43.58], [-4.22, 8.15, 40.47], [-4.8, 10.46, 39.24], [-4.8, 10.46, 36.44], [-4.22, 8.16, 35.21], [-4.8, 10.44, 32.09], [-4.23, 8.14, 30.83], [-4.21, 8.17, 28.01], [-4.84, 10.44, 26.72], [1.86, 8.08, 48.85], [2.43, 5.77, 47.61], [2.44, 5.78, 44.82], [1.86, 8.08, 43.58], [2.44, 5.8, 40.47], [1.87, 8.1, 39.24], [1.87, 8.11, 36.44], [2.44, 5.8, 35.21], [1.86, 8.08, 32.09], [2.44, 5.77, 30.87], [2.43, 5.72, 28.08], [1.8, 8.07, 26.98], [-3.14, 3.37, 48.85], [3.54, 9.7, 47.61], [3.55, 9.7, 44.82], [-3.14, 3.37, 43.58], [3.55, 9.72, 40.47], [-3.13, 3.39, 39.24], [-3.13, 3.39, 36.44], [3.56, 9.73, 35.21], [-3.14, 3.37, 32.09], [3.56, 9.71, 30.81], [3.6, 9.72, 27.97], [-3.13, 3.38, 26.75], [-2.03, 7.3, 48.85], [-1.46, 4.99, 47.61], [-1.45, 4.99, 44.82], [-2.03, 7.3, 43.58], [-1.45, 5.01, 40.47], [-2.02, 7.32, 39.24], [-2.02, 7.32, 36.44], [-1.44, 5.01, 35.21], [-2.03, 7.3, 32.09], [-1.45, 4.99, 30.86], [-1.5, 5.02, 28.06], [-2.02, 7.31, 26.75], [-0.36, 0.22, 48.85], [-5.9, 15.2, 47.61], [-5.9, 15.2, 44.82], [-0.36, 0.23, 43.58], [-5.89, 15.22, 40.47], [-0.35, 0.25, 39.24], [-0.35, 0.25, 36.44], [-5.89, 15.23, 35.21], [-0.36, 0.22, 32.09], [-5.9, 15.2, 30.82], [-5.93, 15.25, 27.98], [-0.36, 0.23, 26.67], [0.75, 4.15, 48.85], [-10.9, 10.49, 47.61], [-10.9, 10.49, 44.82], [0.75, 4.16, 43.58], [-10.89, 10.51, 40.47], [0.76, 4.17, 39.24], [0.76, 4.18, 36.44], [-10.89, 10.51, 35.21], [0.75, 4.15, 32.09], [-10.9, 10.49, 30.9], [1.22, 1.76, 28.13], [0.74, 4.11, 26.84]], "largest_force_eV_per_A": 0.049}, "run_times": ["structure search with the learned potential PET-MAD and D3 (332 atoms): 661 s on 16 vCPUs (Intel Xeon).", "r²SCAN+rVV10 potentials and edges of a bulk crystal in our DFT code, 2 runs (8 to 40 atoms): 8 to 9 s each on 16 vCPUs (AMD EPYC, Intel Xeon).", "HSE06 band edges of a bulk crystal in our DFT code (40 atoms): 12 s on 60 vCPUs (AMD EPYC).", "HSE06 band edges of a bulk crystal in our DFT code (8 atoms): 14 s on 16 vCPUs (Intel Xeon).", "r²SCAN+rVV10 relaxation of a slab in our DFT code, 2 runs (332 atoms): 2,526 to 2,615 s each on 60 vCPUs (Intel Xeon).", "r²SCAN+rVV10 single point of a slab in our DFT code, 2 runs (332 atoms): 595 to 622 s each on 60 vCPUs (Intel Xeon).", "r²SCAN+rVV10 relaxation of a slab in our DFT code, 3 runs (132 to 200 atoms): 362 to 464 s each on 16 vCPUs (Intel Xeon).", "r²SCAN+rVV10 single point of a slab in our DFT code, 3 runs (132 to 200 atoms): 201 to 286 s each on 16 vCPUs (Intel Xeon)."]}